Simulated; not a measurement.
{"formula": "LaAu2Al4Ge", "space_group": "P4/nmm", "property": "Bader charges", "method": {"name": "r²SCAN, with Bader's analysis of the density", "program": "our DFT code", "known_error": "In our tests on over 100 crystals, our DFT code's and VASP's mean charges of an element differed by 0.01 e in the median, and by about 0.3 e at most, in perchlorates, where our DFT code's match a calculation with all the electrons."}, "notes": ["Sites are numbered by element in the order of the structure's list, and are given only where an element's atoms differ by 0.05 e or more.", "A Bader charge is not an oxidation state: in a salt it's usually smaller, and in an alloy it also counts how the atoms share the space.", "Our own script averages the atoms' charges, and gives any maximum of the density on a bond between two like atoms of a non-metal or metalloid to those atoms.", "Electrons between the atoms, as in an electride, count as an atom's unless the density has a maximum there.", "The values leave out spin–orbit coupling."], "values": {"mean_charges_e": {"La": 1.53, "Au": -3.29, "Al": 1.73, "Ge": -1.88}, "charges_of_unlike_sites_e": {"Au1": -3.84, "Au2": -2.75}, "mean_basin_volumes_Å3": {"La": 22.4, "Au": 35.6, "Al": 8.5, "Ge": 28.5}}, "structure": {"origin_choice": 2, "cell": {"a": 6.13, "c": 8.302}, "sites": [["La", "2a", 0.75, 0.25, 0], ["Au", "2b", 0.75, 0.25, 0.5], ["Au", "2c", 0.25, 0.25, 0.1577], ["Al", "8j", 0.0032, 0.0032, 0.3264], ["Ge", "2c", 0.25, 0.25, 0.8501]], "relaxed_in": "r²SCAN", "starting_structure": "a guess, made by putting other elements into another crystal's structure, and relaxing or resizing it with learned potentials"}, "ground_state": {"method": "r²SCAN", "program": "our DFT code", "energy_above_hull_meV_per_atom": 0, "magnetic_order": "none"}, "run_times": {"this_property": ["Our DFT code, r²SCAN single point with Bader charges (16 atoms, 256 k-points): 49 s on 4 vCPUs (AMD EPYC)."]}}